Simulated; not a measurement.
{"formula": "Tl3NbF8", "space_group": "P6_3mc", "property": "Bader charges", "method": {"name": "r²SCAN, with Bader's analysis of the density", "program": "our DFT code", "known_error": "In our tests on over 100 crystals, our DFT code's and VASP's mean charges of an element differed by 0.01 e in the median, and by about 0.3 e at most, in perchlorates, where our DFT code's match a calculation with all the electrons."}, "notes": ["Sites are numbered by element in the order of the structure's list, and are given only where an element's atoms differ by 0.05 e or more.", "A Bader charge is not an oxidation state: in a salt it's usually smaller, and in an alloy it also counts how the atoms share the space.", "Our own script averages the atoms' charges, and gives any maximum of the density on a bond between two like atoms of a non-metal or metalloid to those atoms.", "The values leave out spin–orbit coupling.", "The remaining notes are on the crystal's structure and ground state.", "The gap of a halide in r²SCAN is typically 25 to 35% too narrow, by our tests."], "values": {"mean_charges_e": {"Tl": 0.9, "Nb": 3.14, "F": -0.73}, "charges_of_unlike_sites_e": {"F1": -0.82, "F2": -0.7, "F3": -0.73, "F4": -0.72}, "mean_basin_volumes_Å3": {"Tl": 27.8, "Nb": 8.5, "F": 14.4}}, "structure": {"cell": {"a": 8.563, "c": 6.523}, "sites": [["Tl", "6c", 0.1538, 0.8462, 0], ["Nb", "2b", "1/3", "2/3", 0.4943], ["F", "2a", 0, 0, 0.2605], ["F", "2b", "1/3", "2/3", 0.7928], ["F", "6c", 0.2045, 0.7955, 0.5706], ["F", "6c", 0.4344, 0.5656, 0.3012]], "relaxed_in": "r²SCAN", "starting_structure": "a guess, made by putting other elements into another crystal's structure, and relaxing or resizing it with learned potentials"}, "ground_state": {"method": "r²SCAN", "program": "our DFT code", "energy_above_hull_meV_per_atom": 0, "magnetic_order": "none"}, "run_times": {"this_property": ["Our DFT code, r²SCAN single point with Bader charges (24 atoms, 150 k-points): 93 s on 4 vCPUs (Intel Xeon)."]}}